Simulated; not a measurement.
{"formula": "Fr2RbSiF7", "space_group": "Cmmm", "property": "Bader charges", "method": {"name": "r²SCAN, with Bader's analysis of the density", "program": "our DFT code", "known_error": "In our tests on over 100 crystals, our DFT code's and VASP's mean charges of an element differed by 0.01 e in the median, and by about 0.3 e at most, in perchlorates, where our DFT code's match a calculation with all the electrons."}, "notes": ["A Bader charge is not an oxidation state: in a salt it's usually smaller, and in an alloy it also counts how the atoms share the space.", "Our own script averages the atoms' charges, and gives any maximum of the density on a bond between two like atoms of a non-metal or metalloid to those atoms.", "The values leave out spin–orbit coupling.", "The remaining notes are on the crystal's structure and ground state.", "Nearly all the compounds of Fr from which the hull is built are copies of like elements' compounds, so a missing competing phase is likelier than usual.", "The gap of a halide in r²SCAN is typically 25 to 35% too narrow, by our tests."], "values": {"mean_charges_e": {"Fr": 0.94, "Rb": 0.92, "Si": 3.41, "F": -0.89}, "mean_basin_volumes_Å3": {"Fr": 37.4, "Rb": 27.1, "Si": 2.3, "F": 15.2}}, "structure": {"cell": {"a": 11.586, "b": 11.878, "c": 6.123}, "sites": [["Fr", "4e", 0.25, 0.25, 0], ["Fr", "4j", 0, 0.1942, 0.5], ["Rb", "4h", 0.3058, 0, 0.5], ["Si", "2a", 0, 0, 0], ["Si", "2b", 0.5, 0, 0], ["F", "4f", 0.25, 0.25, 0.5], ["F", "4g", 0.3537, 0, 0], ["F", "4i", 0, 0.1425, 0], ["F", "8n", 0, 0.3997, 0.1982], ["F", "8o", 0.1041, 0, 0.1968]], "relaxed_in": "r²SCAN", "starting_structure": "a guess, made by putting other elements into another crystal's structure, with its cell estimated from like compounds, by learned potentials and a fit to DFT's volumes"}, "ground_state": {"method": "r²SCAN", "program": "our DFT code", "energy_above_hull_meV_per_atom": 9, "magnetic_order": "none"}, "run_times": {"this_property": ["Our DFT code, r²SCAN single point with Bader charges (22 atoms, 108 k-points): 22 s on 16 vCPUs (Intel Xeon)."]}}